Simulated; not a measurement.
{"formula": "Sr2CmNbO6", "space_group": "P2_1/c", "property": "magnetic ground state among collinear orders", "method": {"name": "r²SCAN", "program": "dft", "known_error": "On compounds of Ce, Yb and the actinides in our tests, it told rightly whether a magnet has a net moment or is an antiferromagnet in 29 of 41, and gave moments to 30 of 43 that have no magnetic order."}, "notes": ["The moments are spins alone, and a site's is that within a sphere whose radius is about 0.4 of its atom's shortest bond.", "The values with spin–orbit coupling rest on a further run, with no atom moved and the spins started along c. All the others leave it out.", "Nearly all the compounds of Cm from which the hull is built are copies of like elements' compounds, so a missing competing phase is likelier than usual.", "The gap in r²SCAN is typically 20 to 30% too narrow, by our tests.", "With spin–orbit coupling a gap in r²SCAN is usually too narrow, so it needn't be nearer the real one than the gap without."], "caution": "Some of these results are doubtful; see the notes after them.", "structure": {"cell": {"a": 5.855, "b": 5.987, "c": 10.168, "beta": 124.87}, "sites": [["Sr", "4e", 0.2602, 0.0438, 0.7491], ["Cm", "2a", 0, 0, 0], ["Nb", "2d", 0.5, 0, 0.5], ["O", "4e", 0.1778, 0.0327, 0.2704], ["O", "4e", 0.272, 0.6884, 0.0462], ["O", "4e", 0.3683, 0.2258, 0.0527]], "relaxed_in": "r²SCAN", "starting_structure": "a guess, made by putting other elements into another crystal's structure, with its cell estimated from like compounds, by learned potentials and a fit to DFT's volumes"}, "values": {"magnetic_order": "antiferromagnetic", "kind_of_order_is_decided_in_this_method": true, "net_moment_μB_per_formula_unit": 0.0, "site_moments_μB": {"Cm": [6.33, -6.33]}, "with_spin_orbit": {"sizes_of_spin_moments_μB": {"Cm": 6.15}}, "without_it_on_the_same_k_points": {"sizes_of_spin_moments_μB": {"Cm": 6.33}}, "list_of_orders": [{"order": "spins opposed in all of the Cm–Cm pairs at 5.85 Å, half at 5.90 Å, half at 5.92 Å and none at 5.99 Å", "energy_meV_per_magnetic_atom": -0.7}, {"order": "the ground state's order (spins opposed in all of the Cm–Cm pairs at 5.85 Å, all at 5.90 Å, none at 5.92 Å and none at 5.99 Å)", "energy_meV_per_magnetic_atom": -0.6}, {"order": "spins opposed in all of the Cm–Cm pairs at 5.85 Å, none at 5.90 Å, all at 5.92 Å and none at 5.99 Å", "energy_meV_per_magnetic_atom": -0.6}, {"order": "spins opposed in all of the Cm–Cm pairs at 5.85 Å, half at 5.90 Å, half at 5.92 Å and all at 5.99 Å", "energy_meV_per_magnetic_atom": -0.6}, {"order": "parallel spins", "energy_meV_per_magnetic_atom": 0}]}, "ground_state": {"method": "r²SCAN", "program": "dft", "energy_above_hull_meV_per_atom": 0}, "notes_on_the_results": {"notes": ["By their coarse meshes of k-points, the list's energies can be several meV off.", "The lowest orders that were compared lie within 1 meV per magnetic atom of each other, so in this method the crystal would order only below about 10 K, if at all, unless other pairs of spins couple more strongly.", "Spins are opposed in all of the Cm–Cm pairs at 5.85 Å and in all at 5.90 Å. The spins form alternating (1 0 −2) layers, 4.8 Å apart.", "This is the lowest state found from eight collinear starts. The list's distances and energies, per Cm, are from rougher runs with fewer k-points, on the structure relaxed from parallel spins. With the full k-points, and relaxed only where that promised a gain, this state lies 0.7 meV per Cm below parallel spins. Relaxing this order promised next to no gain, so its structure is the one to which the parallel start relaxed. The order that is lowest in the list ends 0.1 meV per Cm above this one. The list leaves out further states, from −0.6 up.", "The ground state's band edges weren't searched for again with spin–orbit coupling, so its gap with that may be too wide."]}}